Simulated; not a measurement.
{"formula": "BaScF5", "space_group": "C2/c", "property": "orbital make-up of the electronic states", "method": {"name": "r²SCAN, with Löwdin's projections of the states", "program": "our DFT code", "known_error": "In our tests on 61 crystals, our DFT code and VASP agreed within 0.05 eV on a centre and 1 point on a share nine times in ten, but another choice of orbitals often changes a share by 10 to 60% of itself, and typically moves a centre by 0.1 eV, or by 0.3 for an early metal's d and 0.7 for a metal's p."}, "notes": ["Our DFT code projects the states on free atoms' orbitals, made orthogonal by Löwdin's method, and our own script averages over energy, so counts and shares are approximate.", "A shell's centre is the mean energy of the middle 80% of its filled states, over all its element's atoms, and its marks are the means around their 10% and 90% points. Its count includes its share of the bonds, so a formally empty shell has one too.", "What a shell has below the lowest energy that is counted, as in the 2s bands of N, O and F, is left out, so its count can be short.", "Energies are from the valence-band top, and states are counted down to −12 eV, or −17 for Ba 5p. A shell may have gaps between its marks, so its centre is a mean and needn't be a level. Weight in a distant band can pull a mark far out, and the centre too.", "The shares of the highest filled and the lowest empty state are means over any states that are degenerate with them. Those within 0.3 eV can differ, since a flatter band nearby can outweigh that state.", "The rest of the states lies in shells that aren't named, such as most elements' outer s, or in no orbital, as between the atoms. Most metals' empty p shells aren't projected on, so their neighbours' counts and shares take in part of that weight.", "The empty d shell of Ba is projected on for the shares, and not for the counts.", "The d shells of Ba and Sc are wide enough to take in part of the neighbours' states, so their weight in the filled states can be too high.", "These states are calculated without spin–orbit coupling, which would split Ba 5p.", "The remaining notes are on the crystal's structure and ground state.", "The gap of a halide in r²SCAN is typically 25 to 35% too narrow, by our tests."], "structure": {"cell": {"a": 4.478, "b": 15.321, "c": 5.557, "beta": 91.59}, "sites": [["Ba", "4e", 0, 0.1666, 0.25], ["Sc", "4e", 0, 0.4272, 0.25], ["F", "4e", 0, 0.8793, 0.25], ["F", "8f", 0.0099, 0.3236, 0.0133], ["F", "8f", 0.2283, 0.4751, 0.5822]], "relaxed_in": "r²SCAN", "starting_structure": "a guess, made by putting other elements into another crystal's structure, and relaxing or resizing it with learned potentials"}, "values": {"filled_shells": {"Ba 5p": {"electrons_per_atom": 5.9, "centre_eV": -8.32, "lower_mark_eV": -8.5, "upper_mark_eV": -6.5}, "Sc 3d": {"electrons_per_atom": 1.0, "centre_eV": -2.33, "lower_mark_eV": -3.0, "upper_mark_eV": -1.0}, "F 2p": {"electrons_per_atom": 5.7, "centre_eV": -1.52, "lower_mark_eV": -2.9, "upper_mark_eV": -0.2}}, "shares_within_0.3_eV_of_the_valence_band_top_percent": {"F 2p": 97, "Ba 5d": 1, "Sc 3d": 1, "the rest": 1}, "shares_within_0.3_eV_of_the_conduction_band_bottom_percent": {"Sc 3d": 90, "F 2p": 7, "Ba 5d": 1, "the rest": 2}, "shares_of_the_highest_filled_state_percent": {"F 2p": 99, "the rest": 1}, "shares_of_the_lowest_empty_state_percent": {"Sc 3d": 94, "F 2p": 3, "Ba 5d": 1, "the rest": 1}}, "ground_state": {"method": "r²SCAN", "program": "our DFT code", "energy_above_hull_meV_per_atom": 32, "magnetic_order": "none"}, "notes_on_the_results": {"notes": ["The highest energy at which Ba 5p holds most of the states is −8.09 eV, and the next band begins 4.80 eV above that."]}, "run_times": {"this_property": ["Our DFT code, r²SCAN single point with density of states, 2 runs (14 atoms, 180 k-points, 1,690-point k-mesh for the density of states): 30 to 42 s each on 16 vCPUs (AMD EPYC).", "Of these, the runs added for the analysis of the shells (methods run: r²SCAN) used 11 vCPU-minutes.", "Of these, the runs added for the analysis of the band edges (methods run: r²SCAN) used 8.0 vCPU-minutes.", "A calculation may also rest on runs that weren't added for it."]}}